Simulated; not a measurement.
{"material": "P6₃/mmc Ti₂AlN(0001) on F-43m InAs(111)A", "family": "metals on semiconductors and insulators", "design": {"substrate": "InAs", "film": "Ti2AlN", "fit": 1}, "method": "One abrupt interface between two stoichiometric slabs in vacuum, at 0 K, with the film strained to the substrate. Indices are on the axes of each space group's standard setting. Each crystal was relaxed beforehand in r²SCAN+rVV10 in VASP. The learned potential PET-MAD ranked its faces and endings, and with D3 chose the arrangement, and but for magnetic metals and some other magnets set the film's thinning and inner displacements and each slab's far face, which DFT holds as they are. r²SCAN+rVV10 in our DFT code (PAW, 480 eV, dipole correction) relaxed up to 6 Å on each side of the interface, and the same atoms of each slab alone, for up to three pairs of endings. The values are those of the pair with the highest work of separation less the cost of its two cuts, which is the potential's less what the bare slabs gain in DFT. Band edges are those of the unstrained bulk crystals in HSE06, plus any spin–orbit shift from r²SCAN in VASP, lined up by the atoms' potentials in each slab's middle, and followed to the interface along any field there.", "check_against_measurements": {"summary": "The barriers were compared with published measurements on 249 pairs, whatever face was measured and with a pair's two barriers related by its measured gap, and were 0.45 eV off for electrons and 0.53 for holes (root mean square), with the largest misses on wide gaps. Their differences between two substrates under one metal beat predicting none, though for electrons only narrowly without the gaps of over 5 eV, but those between two metals on one substrate didn't: they were 0.44 eV off against 0.38, though 70% of those measured at 0.2 eV or more had the right sign. The works were compared with those of 62 pairs, mostly from liquid drops on ceramics or glass and then raised by 28% (the median by which the solid metals' calculated surface energies exceed their liquids' measured surface tensions), and were 0.76 J/m² too high on average, most of all on nitrides, SiC and diamond, and their differences were worse than predicting none (1.04 against 0.54 J/m²). The dipole is unchecked. Where two metals' barriers were calculated to differ by 0.65 eV or more, the measured difference was typically a third of that, so a ranking of metals is the calculation's, and may not hold in real contacts. The 25 electron barriers that were calculated at 0.6 eV or less, with 1.5 eV or more for holes, were 0.5 eV too low on average. About a fifth of the library was added after this comparison: most of its magnets, ordered alloys and semimetals, every crystal of over 24 atoms, and those with Pr, Nd or a noble gas. Eleven electron barriers with those metals, seven of them Cr's, were then 0.77 eV off, or 0.43 without Cr on BN, which was 2.2 eV too low. Three more were stopped unfinished.", "properties": {"electron barrier": {"bar": "missed, with an error in a change of substrate of 0.63 eV, against a bar of 0.40 and 1.31 for predicting no change", "least_change_taken_as_resolved": "0.65 eV"}, "hole barrier": {"bar": "missed, with an error in a change of substrate of 0.80 eV, against a bar of 0.40 and 1.71 for predicting no change", "least_change_taken_as_resolved": "0.8 eV"}}, "failed": {"a barrier's change between two metals on one substrate": "an error of 0.44 eV, against a bar of 0.40 and 0.38 for predicting no change", "work of separation": "an error in a change of 1.04 J/m², against a bar of 0.45 and 0.54 for predicting no change"}}, "known_limit": "Against measurements of liquid metals on crystals with a gap, this method's works of separation did worse than predicting no change. They are those of ideal, clean faces, and can be many times the measured ones, above all on diamond, SiC and nitrides. Our DFT code often warns that a k-mesh, which is shifted off Γ, lacks the crystal's symmetry. For 107 bulk crystals with that warning, the HSE06 gaps were within 0.1 eV of VASP's. Its effect on the slabs is untested.", "warnings": ["Nothing tests how far the two crystals would react in time, or whether this interface could be grown. Other faces, endings or oxygen contents can give very different values."], "caution": "Some of these results are doubtful; see the notes after them.", "substrate": {"formula": "InAs", "space_group": "F-43m", "lattice_lengths_A": [6.088, 6.088, 6.088], "face": "(111)A", "cells_in_the_ending": 4, "outer_planes_before_relaxing": "In₃, As₄ at 0.9 Å", "on_the_relaxed_bare_face": "each element's outermost atom lies at a depth of 0.0 Å for In and 0.1 Å for As", "hse06_gap_eV": 0.29, "r2scan_rvv10_gap_without_spin_orbit_coupling_eV": 0.12, "spin_orbit_coupling_included": true, "bare_ionisation_energy_eV": 4.5, "bare_electron_affinity_eV": 4.21}, "film": {"formula": "Ti2AlN", "space_group": "P6_3/mmc", "lattice_lengths_A": [2.975, 2.975, 13.605], "face": "(0001)", "cells_in_the_ending": 1, "outer_planes_before_relaxing": "Ti, N at 1.2 Å, Ti at 2.3 Å", "on_the_relaxed_bare_face": "each element's outermost atom lies at a depth of 0.0 Å for Ti, 1.2 Å for N and 4.6 Å for Al", "note": "The lattice lengths are the unstrained crystal's, and the bare levels the strained film's.", "bare_work_function_eV": 4.95}, "fit": "9 cells of Ti₂AlN(0001) on 4 of InAs(111)A, with [2-1-10] along [10-1], in 64.2 Å² and 128 atoms; the film is strained by −3.5% and −3.5% in the plane and +2.1% along its normal", "values": {"electron_barrier_eV": -0.02, "hole_barrier_eV": 0.31, "work_of_separation_J_per_m2": 3.44, "shortest_distance_across_A": 2.59, "interface_dipole_eV": 0.76}, "standard_errors": {"electron_barrier_eV": 0.2, "hole_barrier_eV": 0.2, "interface_dipole_eV": 0.2}, "definitions": {"electron_barrier_eV": "The substrate's conduction edge less the Fermi level.", "hole_barrier_eV": "The Fermi level less the substrate's valence edge.", "work_of_separation_J_per_m2": "The energy to part the interface into two relaxed slabs, with the film still strained.", "shortest_distance_across_A": "The shortest distance between an atom of the substrate and one of the film.", "interface_dipole_eV": "How far joining raises the film's levels against the substrate's, from where a common vacuum level puts them.", "standard_errors": "Rough allowances for tied endings, a field in a slab, charge in r²SCAN's bands or a semimetal's gap on the k-mesh. They aren't statistical, and leave out the method's own error."}, "search": ["the learned potential PET-MAD, with D3's dispersion, relaxed 64 placings of 4 pairs of endings, and has a work of separation of 3.81 J/m² for this one", "InAs(111)A is made neutral by a partly filled outer plane, and ends, before relaxing and in 4 cells of its face, in In₃, As₄ at 0.9 Å", "Ti₂AlN ends, before relaxing and in one cell of its face, in Ti, N at 1.2 Å, Ti at 2.3 Å"], "other_endings": ["in the same DFT with InAs ending in As, In₄ at 2.6 Å, which ranks 0.91 J/m² behind: electron barrier −0.55 eV, hole barrier 0.84 eV, dipole +0.56 eV and work of separation 2.68 J/m², with a bare ionisation energy of 5.23 eV for InAs and Ti–As nearest across (its joined cell's furthest atom, of As, moved 2.22 Å; less sure, for charge in r²SCAN's own bands, a negative barrier, a rearranged joined cell and a rearranged bare slab)"], "bonding": "shortest distance across 2.59 Å (Ti–As, the film's atom first); contacts within 1.17 times their covalent radii and 0.7 Å of both atoms' shortest: Ti–As 18.7 per nm² at 2.59–2.67 Å, Ti–In 14.0 per nm² at 2.87–3.04 Å", "structure": {"cell_A": [[8.609, 0.0, 0.0], [-4.305, 7.456, 0.0], [0.0, 0.0, 50.4]], "symbols": "In As As As As In In In In As As As As In In In In As As As As In In In In As As As As In In In In As As As As In In In In As As As As In In In In As As As As In In In Al Ti N Ti Al Ti N Ti Al Ti N Ti Al Ti N Ti Al Ti N Ti Al Ti N Ti Al Ti N Ti Al Ti N Ti Al Ti N Ti Al Ti N Ti Al Ti N Ti Al Ti N Ti Al Ti N Ti Al Ti N Ti Al Ti N Ti Al Ti N Ti Al Ti N Ti Al Ti N Ti", "substrate_atoms": 56, "positions_from_the_learned_potential_A": [[0.0, 7.45, 6.83], [2.04, 6.27, 8.34], [4.3, 2.35, 8.34], [-2.03, 6.27, 8.34], [-0.0, 2.48, 7.86], [0.0, 0.14, 9.04], [-2.02, 3.65, 9.04], [0.01, 7.45, 9.68], [2.02, 3.65, 9.04], [4.31, 7.45, 11.74], [6.46, 3.73, 11.74], [4.3, 0.0, 12.17], [2.16, 3.73, 11.74], [2.15, 1.24, 12.7], [-0.0, 4.97, 12.7], [6.46, 1.24, 12.7], [4.3, 4.97, 12.7], [2.15, 1.24, 15.33], [-0.0, 4.97, 15.33], [6.46, 1.24, 15.33], [4.3, 4.97, 15.33], [4.3, 2.49, 16.21], [2.15, 6.21, 16.21], [0.0, 2.49, 16.21], [-2.15, 6.21, 16.21], [4.3, 2.49, 18.85], [2.15, 6.21, 18.85], [0.0, 2.49, 18.85], [-2.15, 6.21, 18.85], [-2.15, 3.73, 19.73], [4.3, 7.46, 19.73], [2.15, 3.73, 19.73], [-0.0, 7.46, 19.73], [-2.15, 3.73, 22.36], [4.3, 7.46, 22.36], [2.15, 3.73, 22.36], [-0.0, 7.46, 22.36], [0.0, 4.97, 23.24], [2.15, 1.24, 23.24], [4.3, 4.97, 23.24], [6.46, 1.24, 23.24], [-0.05, 4.94, 25.88], [2.14, 1.24, 25.91], [4.34, 4.94, 25.87], [6.44, 1.3, 25.87], [2.14, 6.22, 26.41], [4.27, 2.47, 26.85], [-2.16, 6.23, 26.85], [0.0, 2.47, 26.85], [0.71, 5.39, 29.93], [2.13, 1.24, 30.12], [3.54, 5.39, 29.93], [6.43, 0.4, 29.93], [4.64, 2.7, 29.61], [-2.19, 5.81, 29.61], [-0.38, 2.69, 29.61], [0.69, 5.38, 43.57], [-0.74, 4.55, 41.31], [-0.74, 6.21, 40.11], [0.69, 5.38, 38.91], [-0.74, 4.55, 36.67], [0.7, 5.39, 34.41], [-0.74, 6.21, 33.24], [-0.74, 4.55, 31.99], [3.56, 5.38, 43.57], [2.13, 4.55, 41.31], [2.13, 6.21, 40.11], [3.56, 5.38, 38.91], [2.13, 4.55, 36.67], [3.56, 5.39, 34.42], [2.13, 6.21, 33.17], [2.13, 4.54, 32.01], [-2.18, 5.38, 43.57], [5.0, 4.55, 41.31], [5.0, 6.21, 40.11], [-2.18, 5.38, 38.91], [5.0, 4.55, 36.67], [-2.18, 5.37, 34.42], [4.99, 6.21, 33.24], [5.0, 4.56, 31.99], [2.13, 2.89, 43.57], [0.69, 2.07, 41.31], [0.69, 3.73, 40.11], [2.13, 2.9, 38.91], [0.69, 2.07, 36.67], [2.13, 2.92, 34.46], [0.69, 3.73, 33.24], [0.72, 2.06, 32.14], [5.0, 2.89, 43.57], [3.56, 2.07, 41.31], [3.56, 3.73, 40.11], [5.0, 2.9, 38.91], [3.56, 2.07, 36.67], [5.01, 2.9, 34.42], [3.57, 3.73, 33.24], [3.54, 2.06, 32.14], [-0.74, 2.89, 43.57], [6.43, 2.07, 41.31], [6.43, 3.73, 40.11], [-0.74, 2.9, 38.91], [6.43, 2.07, 36.67], [-0.75, 2.9, 34.42], [6.43, 3.73, 33.21], [6.43, 2.07, 31.99], [3.56, 0.41, 43.57], [-2.18, 7.04, 41.31], [2.13, 1.24, 40.11], [3.56, 0.41, 38.91], [-2.18, 7.04, 36.67], [3.58, 0.4, 34.46], [2.13, 1.24, 33.36], [-2.18, 7.07, 32.14], [6.43, 0.41, 43.57], [0.69, 7.04, 41.31], [5.0, 1.24, 40.11], [6.43, 0.41, 38.91], [0.69, 7.04, 36.67], [6.43, 0.41, 34.41], [5.01, 1.24, 33.24], [0.68, 7.05, 32.01], [0.69, 0.41, 43.57], [3.56, 7.04, 41.31], [7.87, 1.24, 40.11], [0.69, 0.41, 38.91], [3.56, 7.04, 36.67], [0.67, 0.4, 34.46], [7.86, 1.24, 33.24], [3.57, 7.05, 32.01]], "relaxed_positions_A": [[0.0, 7.45, 6.83], [2.04, 6.27, 8.34], [4.3, 2.35, 8.34], [-2.03, 6.27, 8.34], [-0.0, 2.48, 7.86], [0.0, 0.14, 9.04], [-2.02, 3.65, 9.04], [0.01, 7.45, 9.68], [2.02, 3.65, 9.04], [4.31, 7.45, 11.74], [6.46, 3.73, 11.74], [4.3, 0.0, 12.17], [2.16, 3.73, 11.74], [2.15, 1.24, 12.7], [0.0, 4.97, 12.7], [6.46, 1.24, 12.7], [4.3, 4.97, 12.7], [2.15, 1.24, 15.33], [0.0, 4.97, 15.33], [6.46, 1.24, 15.33], [4.3, 4.97, 15.33], [4.3, 2.49, 16.21], [2.15, 6.21, 16.21], [0.0, 2.49, 16.21], [-2.15, 6.21, 16.21], [4.3, 2.49, 18.85], [2.15, 6.21, 18.85], [0.0, 2.49, 18.85], [-2.15, 6.21, 18.85], [-2.15, 3.73, 19.73], [4.3, 7.46, 19.73], [2.15, 3.73, 19.73], [0.0, 7.46, 19.73], [-2.15, 3.73, 22.36], [4.3, 7.46, 22.36], [2.15, 3.73, 22.36], [0.0, 7.46, 22.36], [0.0, 4.97, 23.24], [2.15, 1.24, 23.24], [4.3, 4.97, 23.24], [6.46, 1.24, 23.24], [-0.04, 4.95, 25.87], [2.14, 1.24, 25.91], [4.35, 4.94, 25.87], [6.45, 1.29, 25.87], [2.16, 6.21, 26.46], [4.29, 2.47, 26.86], [-2.15, 6.23, 26.86], [0.0, 2.48, 26.86], [0.69, 5.38, 29.93], [2.14, 1.23, 30.12], [3.58, 5.38, 29.95], [6.43, 0.42, 29.93], [4.7, 2.72, 29.6], [-2.17, 5.73, 29.6], [-0.47, 2.74, 29.59], [0.69, 5.39, 43.6], [-0.75, 4.56, 41.35], [-0.75, 6.22, 40.15], [0.69, 5.39, 38.95], [-0.75, 4.56, 36.71], [0.69, 5.39, 34.42], [-0.74, 6.21, 33.24], [-0.74, 4.57, 31.99], [3.56, 5.39, 43.6], [2.12, 4.56, 41.35], [2.12, 6.22, 40.15], [3.56, 5.39, 38.95], [2.12, 4.56, 36.71], [3.55, 5.39, 34.43], [2.12, 6.22, 33.19], [2.12, 4.55, 32.01], [-2.18, 5.39, 43.6], [4.99, 4.56, 41.35], [4.99, 6.22, 40.15], [-2.18, 5.39, 38.95], [4.99, 4.56, 36.71], [-2.18, 5.38, 34.42], [4.99, 6.21, 33.24], [4.98, 4.57, 31.99], [2.12, 2.9, 43.6], [0.69, 2.07, 41.35], [0.69, 3.73, 40.15], [2.12, 2.9, 38.95], [0.69, 2.08, 36.71], [2.12, 2.93, 34.47], [0.68, 3.74, 33.24], [0.71, 2.06, 32.13], [4.99, 2.9, 43.6], [3.56, 2.07, 41.35], [3.56, 3.73, 40.15], [4.99, 2.9, 38.95], [3.56, 2.08, 36.71], [5.0, 2.91, 34.42], [3.57, 3.74, 33.24], [3.54, 2.07, 32.14], [-0.75, 2.9, 43.6], [6.43, 2.07, 41.35], [6.43, 3.73, 40.15], [-0.75, 2.9, 38.95], [6.43, 2.08, 36.71], [-0.76, 2.91, 34.42], [6.43, 3.73, 33.21], [6.43, 2.07, 31.99], [3.56, 0.41, 43.6], [-2.18, 7.04, 41.35], [2.12, 1.25, 40.15], [3.56, 0.42, 38.95], [-2.18, 7.05, 36.71], [3.58, 0.41, 34.47], [2.12, 1.25, 33.34], [-2.18, 7.07, 32.14], [6.43, 0.41, 43.6], [0.69, 7.04, 41.35], [4.99, 1.25, 40.15], [6.43, 0.42, 38.95], [0.69, 7.05, 36.71], [6.43, 0.41, 34.42], [5.0, 1.25, 33.24], [0.67, 7.05, 32.01], [0.69, 0.41, 43.6], [3.56, 7.04, 41.35], [7.86, 1.25, 40.15], [0.69, 0.42, 38.95], [3.56, 7.05, 36.71], [0.67, 0.4, 34.47], [7.85, 1.25, 33.24], [3.57, 7.05, 32.01]], "largest_force_eV_per_A": 0.024}, "notes_on_the_results": {"warnings": ["InAs's bare levels, and so the dipole, are those of its partly filled plane, and may be far from a real surface's. So may the line-up, where the crystals hardly bond.", "r²SCAN all but closes InAs's gap, so its edges are less sure.", "The Fermi level has reached r²SCAN's own conduction band, whose carriers hold it back, so the barriers are less sure. The edges are read just behind the relaxed atoms.", "A negative barrier's size isn't reliable, since the edges were corrected after the charge had settled, and the k-mesh misses the band's extremum. It means that there is little or no barrier, and that the other is about the gap.", "The joined cell has rearranged, moving an atom of As in InAs by 3.1 Å, and another search could end elsewhere."]}, "run_times": ["structure search with the learned potential PET-MAD and D3 (128 atoms): 228 s on 16 vCPUs (Intel Xeon).", "r²SCAN+rVV10 potentials and edges of a bulk crystal in our DFT code (2 atoms): 4 s on 16 vCPUs (AMD EPYC).", "HSE06 band edges of a bulk crystal in our DFT code (2 atoms): 6 s on 16 vCPUs (AMD EPYC).", "r²SCAN+rVV10 relaxation of a slab in our DFT code, 5 runs (56 to 128 atoms): 57 to 395 s each on 16 vCPUs (AMD EPYC, Intel Xeon).", "r²SCAN+rVV10 single point of a slab in our DFT code, 5 runs (56 to 128 atoms): 25 to 354 s each on 16 vCPUs (AMD EPYC, Intel Xeon)."]}